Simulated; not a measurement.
{"formula": "Ti6BBi2", "space_group": "P-62m", "property": "Bader charges", "method": {"name": "r²SCAN, with Bader's analysis of the density", "program": "our DFT code", "known_error": "In our tests on over 100 crystals, our DFT code's and VASP's mean charges of an element differed by 0.01 e in the median, and by about 0.3 e at most, in perchlorates, where our DFT code's match a calculation with all the electrons."}, "notes": ["A Bader charge is not an oxidation state: in a salt it's usually smaller, and in an alloy it also counts how the atoms share the space.", "Our own script averages the atoms' charges, and gives any maximum of the density on a bond between two like atoms of a non-metal or metalloid to those atoms.", "Electrons between the atoms, as in an electride, count as an atom's unless the density has a maximum there.", "The values leave out spin–orbit coupling."], "structure": {"cell": {"a": 7.121, "c": 3.588}, "sites": [["Ti", "3f", 0.3623, 0, 0], ["Ti", "3g", 0.7827, 0, 0.5], ["B", "1a", 0, 0, 0], ["Bi", "2d", "1/3", "2/3", 0.5]], "relaxed_in": "r²SCAN", "starting_structure": "a guess, made by putting other elements into another crystal's structure, and relaxing or resizing it with learned potentials"}, "values": {"mean_charges_e": {"Ti": 0.92, "B": -2.26, "Bi": -1.62}, "mean_basin_volumes_Å3": {"Ti": 13.0, "B": 17.0, "Bi": 31.2}}, "ground_state": {"method": "r²SCAN", "program": "our DFT code", "energy_above_hull_meV_per_atom": 0, "magnetic_order": "none"}, "run_times": {"this_property": ["Our DFT code, r²SCAN single point with Bader charges (9 atoms, 686 k-points): 41 s on 4 vCPUs (AMD EPYC)."]}}